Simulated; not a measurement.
{"material": "Cmcm YGe₃(010) on I4₁/amd ScPO₄(110)", "family": "metals on semiconductors and insulators", "design": {"substrate": "ScPO4", "film": "YGe3", "fit": 1}, "method": "One abrupt interface between two stoichiometric slabs in vacuum, at 0 K, with the film strained to the substrate. Indices are on the axes of each space group's standard setting. Each crystal was relaxed beforehand in r²SCAN+rVV10 in VASP. The learned potential PET-MAD ranked its faces and endings, and with D3 chose the arrangement, and but for magnetic metals and some other magnets set the film's thinning and inner displacements and each slab's far face, which DFT holds as they are. r²SCAN+rVV10 in our DFT code (PAW, 480 eV, dipole correction) relaxed up to 6 Å on each side of the interface, and the same atoms of each slab alone, for up to three pairs of endings. The values are those of the pair with the highest work of separation less the cost of its two cuts, which is the potential's less what the bare slabs gain in DFT. Band edges are those of the unstrained bulk crystals in HSE06, plus any spin–orbit shift from r²SCAN in VASP, lined up by the atoms' potentials in each slab's middle, and followed to the interface along any field there.", "check_against_measurements": {"summary": "The barriers were compared with published measurements on 249 pairs, whatever face was measured and with a pair's two barriers related by its measured gap, and were 0.45 eV off for electrons and 0.53 for holes (root mean square), with the largest misses on wide gaps. Their differences between two substrates under one metal beat predicting none, though for electrons only narrowly without the gaps of over 5 eV, but those between two metals on one substrate didn't: they were 0.44 eV off against 0.38, though 70% of those measured at 0.2 eV or more had the right sign. The works were compared with those of 62 pairs, mostly from liquid drops on ceramics or glass and then raised by 28% (the median by which the solid metals' calculated surface energies exceed their liquids' measured surface tensions), and were 0.76 J/m² too high on average, most of all on nitrides, SiC and diamond, and their differences were worse than predicting none (1.04 against 0.54 J/m²). The dipole is unchecked. Where two metals' barriers were calculated to differ by 0.65 eV or more, the measured difference was typically a third of that, so a ranking of metals is the calculation's, and may not hold in real contacts. The 25 electron barriers that were calculated at 0.6 eV or less, with 1.5 eV or more for holes, were 0.5 eV too low on average. About a fifth of the library was added after this comparison: most of its magnets, ordered alloys and semimetals, every crystal of over 24 atoms, and those with Pr, Nd or a noble gas. Eleven electron barriers with those metals, seven of them Cr's, were then 0.77 eV off, or 0.43 without Cr on BN, which was 2.2 eV too low. Three more were stopped unfinished.", "properties": {"electron barrier": {"bar": "missed, with an error in a change of substrate of 0.63 eV, against a bar of 0.40 and 1.31 for predicting no change", "least_change_taken_as_resolved": "0.65 eV"}, "hole barrier": {"bar": "missed, with an error in a change of substrate of 0.80 eV, against a bar of 0.40 and 1.71 for predicting no change", "least_change_taken_as_resolved": "0.8 eV"}}, "failed": {"a barrier's change between two metals on one substrate": "an error of 0.44 eV, against a bar of 0.40 and 0.38 for predicting no change", "work of separation": "an error in a change of 1.04 J/m², against a bar of 0.45 and 0.54 for predicting no change"}}, "known_limit": "Against measurements of liquid metals on crystals with a gap, this method's works of separation did worse than predicting no change. They are those of ideal, clean faces, and can be many times the measured ones, above all on diamond, SiC and nitrides.", "warnings": ["Nothing tests how far the two crystals would react in time, or whether this interface could be grown. Other faces, endings or oxygen contents can give very different values."], "substrate": {"formula": "ScPO4", "space_group": "I4_1/amd", "lattice_lengths_A": [6.562, 6.562, 5.797], "face": "(110)", "cells_in_the_ending": 1, "outer_planes_before_relaxing": "O₂, ScP at 0.8 Å, O₂ at 1.7 Å, O₂ at 2.3 Å", "on_the_relaxed_bare_face": "each element's outermost atom lies at a depth of 0.0 Å for O, 0.8 Å for P and 1.0 Å for Sc", "hse06_gap_eV": 6.71, "r2scan_rvv10_gap_without_spin_orbit_coupling_eV": 5.22, "spin_orbit_coupling_included": false, "bare_ionisation_energy_eV": 9.3, "bare_electron_affinity_eV": 2.59}, "film": {"formula": "YGe3", "space_group": "Cmcm", "lattice_lengths_A": [3.998, 21.045, 3.886], "face": "(010)", "cells_in_the_ending": 1, "outer_planes_before_relaxing": "Y, Ge at 1.0 Å, Ge at 2.6 Å", "on_the_relaxed_bare_face": "each element's outermost atom lies at a depth of 0.0 Å for Y and 0.5 Å for Ge", "note": "The lattice lengths are the unstrained crystal's, and the bare levels the strained film's.", "bare_work_function_eV": 2.66}, "fit": "5 cells of YGe₃(010) on 3 of ScPO₄(110), with [101] along [001], in 80.7 Å² and 224 atoms; the film is strained by +4.5% and −0.6% in the plane and −1.0% along its normal", "values": {"electron_barrier_eV": 1.14, "hole_barrier_eV": 5.57, "work_of_separation_J_per_m2": 1.04, "shortest_distance_across_A": 2.26, "interface_dipole_eV": -1.07}, "standard_errors": {}, "definitions": {"electron_barrier_eV": "The substrate's conduction edge less the Fermi level.", "hole_barrier_eV": "The Fermi level less the substrate's valence edge.", "work_of_separation_J_per_m2": "The energy to part the interface into two relaxed slabs, with the film still strained.", "shortest_distance_across_A": "The shortest distance between an atom of the substrate and one of the film.", "interface_dipole_eV": "How far joining raises the film's levels against the substrate's, from where a common vacuum level puts them."}, "search": ["the learned potential PET-MAD, with D3's dispersion, relaxed 40 placings of 3 pairs of endings, and has a work of separation of 1.27 J/m² for this one", "ScPO₄ ends, before relaxing and in one cell of its face, in O₂, ScP at 0.8 Å, O₂ at 1.7 Å, O₂ at 2.3 Å", "YGe₃ ends, before relaxing and in one cell of its face, in Y, Ge at 1.0 Å, Ge at 2.6 Å"], "other_endings": ["in the same DFT with YGe₃ ending in Ge₂, Y at 2.3 Å, which ranks 0.47 J/m² behind: electron barrier 2.30 eV, hole barrier 4.41 eV, dipole −0.09 eV and work of separation 0.35 J/m², with a bare work function of 4.80 eV for YGe₃ and Ge–O nearest across (its joined cell's furthest atom, of Ge, moved 2.10 Å; less sure, for a rearranged joined cell and a rearranged bare slab)", "in the same DFT with YGe₃ ending in Ge₂, Ge₂ at 2.5 Å, which ranks 0.75 J/m² behind: electron barrier 2.46 eV, hole barrier 4.24 eV, dipole −0.24 eV and work of separation 0.27 J/m², with a bare work function of 4.82 eV for YGe₃ and Ge–O nearest across (its joined cell's furthest atom, of Ge, moved 0.26 Å)"], "bonding": "shortest distance across 2.26 Å (Y–O, the film's atom first); contacts within 1.17 times their covalent radii and 0.7 Å of both atoms' shortest: Y–O 6.2 per nm² at 2.26–2.56 Å, Y–Sc 1.2 per nm² at 4.09 Å", "structure": {"cell_A": [[3.071, 4.917, 0.0], [-13.342, 4.917, 0.0], [0.0, 0.0, 51.84]], "symbols": "O O Sc P O O O O Sc P O O O O Sc P O O O O Sc P O O O O Sc P O O O O Sc P O O O O Sc P O O O O Sc P O O O O Sc P O O O O Sc P O O O O Sc P O O O O Sc P O O O O Sc P O O O O Sc P O O O O Sc P O O O O Sc P O O O O Sc P O O O O Sc P O O O O Sc P O O O O Sc P O O O O Sc P O O O O Sc P O O O O Sc P O O O O Sc P O O Ge Ge Ge Ge Y Ge Ge Y Ge Ge Ge Ge Y Ge Ge Y Ge Ge Ge Ge Y Ge Ge Y Ge Ge Ge Ge Y Ge Ge Y Ge Ge Ge Ge Y Ge Ge Y Ge Ge Ge Ge Y Ge Ge Y Ge Ge Ge Ge Y Ge Ge Y Ge Ge Ge Ge Y Ge Ge Y Ge Ge Ge Ge Y Ge Ge Y Ge Ge Ge Ge Y Ge Ge Y", "substrate_atoms": 144, "positions_from_the_learned_potential_A": [[-3.62, 6.06, 6.56], [-9.04, 8.69, 6.55], [-5.14, 4.91, 7.58], [-9.07, 7.37, 7.34], [-4.88, 7.1, 8.23], [-7.8, 7.65, 8.24], [-6.63, 5.27, 8.96], [-9.12, 4.57, 8.97], [-6.34, 7.38, 9.75], [-7.87, 4.92, 9.8], [-8.05, 6.19, 10.63], [-7.69, 3.64, 10.63], [-7.35, 8.56, 11.26], [-5.32, 6.19, 11.26], [-9.07, 7.38, 12.1], [-5.14, 4.92, 12.1], [-11.83, 4.54, 12.94], [-3.91, 5.3, 12.94], [-5.11, 7.76, 13.58], [-7.56, 7.0, 13.58], [-7.87, 4.92, 14.42], [-6.34, 7.38, 14.42], [-9.6, 3.73, 15.26], [-6.14, 6.11, 15.26], [-3.4, 6.11, 15.9], [-9.27, 8.64, 15.9], [-5.14, 4.92, 16.74], [-9.07, 7.38, 16.74], [-4.83, 7.0, 17.58], [-7.84, 7.76, 17.58], [-6.64, 5.3, 18.22], [-9.1, 4.54, 18.22], [-6.34, 7.38, 19.06], [-7.87, 4.92, 19.06], [-8.06, 6.18, 19.93], [-7.69, 3.67, 19.95], [-7.34, 8.56, 20.54], [-5.36, 6.21, 20.58], [-9.06, 7.38, 21.31], [-5.15, 4.92, 21.37], [-11.8, 4.54, 22.22], [-3.9, 5.29, 22.17], [-5.07, 7.71, 23.01], [-7.58, 7.02, 22.9], [-7.88, 4.91, 23.58], [-6.38, 7.4, 23.78], [-9.63, 3.8, 24.56], [-6.31, 6.12, 24.65], [-9.09, 6.06, 6.56], [-1.17, 3.77, 6.55], [-10.61, 4.91, 7.58], [-1.2, 2.46, 7.34], [-10.35, 7.1, 8.23], [0.07, 2.74, 8.24], [-12.1, 5.27, 8.96], [1.83, 4.57, 8.97], [1.54, 2.46, 9.75], [-0.0, 0.0, 9.8], [-0.18, 1.27, 10.63], [-10.09, 8.56, 10.63], [0.52, 3.65, 11.26], [-10.79, 6.19, 11.26], [-1.2, 2.46, 12.1], [-10.61, 4.92, 12.1], [-0.89, 4.54, 12.94], [-9.38, 5.3, 12.94], [-10.58, 7.76, 13.58], [0.31, 2.08, 13.58], [0.0, 0.0, 14.42], [1.54, 2.46, 14.42], [1.34, 3.73, 15.26], [-11.61, 6.11, 15.26], [-8.87, 6.11, 15.9], [-1.4, 3.73, 15.9], [-10.61, 4.92, 16.74], [-1.2, 2.46, 16.74], [-10.3, 7.0, 17.58], [0.03, 2.84, 17.58], [-12.12, 5.3, 18.22], [1.85, 4.54, 18.22], [1.54, 2.46, 19.06], [0.0, 0.0, 19.06], [-0.19, 1.25, 19.96], [-10.09, 8.57, 19.93], [0.53, 3.64, 20.69], [-10.78, 6.19, 20.55], [-1.2, 2.46, 21.44], [-10.59, 4.92, 21.36], [-0.85, 4.52, 22.41], [-9.36, 5.28, 22.21], [-10.48, 7.71, 22.9], [0.37, 2.08, 23.14], [-13.22, 4.89, 23.64], [-11.62, 7.28, 23.85], [1.7, 3.62, 24.75], [-11.38, 5.96, 24.59], [-1.22, 1.14, 6.56], [-6.64, 3.77, 6.55], [0.33, 4.91, 7.58], [-3.6, 7.37, 7.34], [-2.48, 2.19, 8.23], [-5.4, 2.74, 8.24], [-1.16, 5.27, 8.96], [-3.65, 4.57, 8.97], [-3.94, 2.46, 9.75], [-2.4, 4.92, 9.8], [-2.58, 6.19, 10.63], [-2.22, 3.64, 10.63], [-4.95, 3.65, 11.26], [-2.92, 1.27, 11.26], [-6.67, 2.46, 12.1], [0.34, 4.92, 12.1], [-6.36, 4.54, 12.94], [1.56, 5.3, 12.94], [-2.71, 2.84, 13.58], [-5.16, 2.08, 13.58], [-2.4, 4.92, 14.42], [-3.94, 2.46, 14.42], [-4.13, 3.73, 15.26], [-0.67, 6.11, 15.26], [-1.0, 1.19, 15.9], [-6.87, 3.73, 15.9], [0.34, 4.92, 16.74], [-6.67, 2.46, 16.74], [-2.43, 2.08, 17.58], [-5.44, 2.84, 17.58], [-1.17, 5.3, 18.22], [-3.63, 4.54, 18.22], [-3.94, 2.46, 19.06], [-2.4, 4.92, 19.06], [-2.59, 6.19, 19.92], [-2.21, 3.67, 19.97], [-4.98, 3.66, 20.53], [-2.93, 1.27, 20.7], [-3.6, 7.37, 21.33], [0.35, 4.91, 21.52], [-6.35, 4.54, 22.26], [1.59, 5.29, 22.36], [-2.69, 2.76, 23.14], [-5.18, 2.09, 22.83], [-2.49, 4.94, 23.65], [-4.09, 2.58, 23.81], [-4.29, 3.95, 24.45], [-1.11, 6.36, 24.87], [-9.16, 9.19, 45.29], [-1.25, 0.83, 45.27], [-9.15, 9.21, 42.8], [-1.26, 0.82, 42.77], [0.69, 1.33, 40.52], [2.23, 3.79, 39.58], [-1.25, 0.84, 37.99], [-9.16, 9.19, 37.05], [2.23, 3.79, 34.83], [0.7, 1.33, 34.79], [2.23, 3.79, 32.36], [0.69, 1.33, 32.33], [-1.24, 0.81, 30.16], [-9.15, 9.18, 29.12], [0.61, 1.25, 27.47], [-10.35, 4.8, 26.55], [-3.61, 2.31, 45.29], [-5.97, 3.78, 45.27], [-3.6, 2.32, 42.8], [-5.98, 3.77, 42.77], [-4.03, 4.28, 40.52], [-2.49, 6.74, 39.58], [-5.98, 3.79, 37.99], [-3.61, 2.31, 37.05], [-2.49, 6.74, 34.83], [-4.03, 4.28, 34.79], [-2.49, 6.74, 32.36], [-4.03, 4.28, 32.33], [-5.99, 3.82, 30.13], [-3.61, 2.34, 29.29], [-3.95, 4.37, 27.6], [-1.72, 2.79, 26.98], [0.28, 3.29, 45.29], [-2.08, 4.76, 45.27], [0.3, 3.3, 42.8], [-2.09, 4.76, 42.77], [-0.13, 5.26, 40.52], [-1.67, 2.81, 39.58], [-2.08, 4.77, 37.99], [0.28, 3.29, 37.05], [-1.67, 2.81, 34.83], [-0.13, 5.26, 34.79], [-1.67, 2.8, 32.36], [-0.13, 5.27, 32.33], [-2.09, 4.78, 30.17], [0.26, 3.23, 29.31], [-0.15, 5.21, 27.75], [2.13, 3.75, 26.98], [-8.34, 5.26, 45.29], [-10.7, 6.73, 45.27], [-8.32, 5.27, 42.8], [-10.71, 6.72, 42.77], [-8.75, 7.23, 40.52], [-10.29, 4.77, 39.58], [-10.7, 6.74, 37.99], [-8.34, 5.26, 37.05], [-10.29, 4.78, 34.83], [-8.75, 7.23, 34.79], [-10.29, 4.77, 32.36], [-8.75, 7.23, 32.33], [-10.68, 6.7, 30.1], [-8.35, 5.26, 29.06], [-8.76, 7.23, 27.4], [-6.32, 5.79, 26.88], [-4.44, 6.24, 45.29], [-6.8, 7.71, 45.27], [-4.43, 6.26, 42.8], [-6.81, 7.71, 42.77], [-7.93, 3.3, 40.52], [-6.39, 5.76, 39.58], [-6.8, 7.72, 37.99], [-4.44, 6.24, 37.05], [-6.39, 5.76, 34.83], [-7.92, 3.29, 34.79], [-6.39, 5.75, 32.36], [-7.93, 3.3, 32.33], [-6.81, 7.74, 30.08], [-4.41, 6.32, 29.19], [-7.87, 3.37, 27.36], [-2.35, 6.78, 26.89]], "relaxed_positions_A": [[-3.62, 6.06, 6.56], [-9.04, 8.69, 6.55], [-5.14, 4.91, 7.58], [-9.07, 7.37, 7.34], [-4.88, 7.1, 8.23], [-7.8, 7.65, 8.24], [-6.63, 5.27, 8.96], [-9.12, 4.57, 8.97], [-6.34, 7.38, 9.75], [-7.87, 4.92, 9.8], [-8.05, 6.19, 10.63], [-7.69, 3.64, 10.63], [-7.35, 8.56, 11.26], [-5.32, 6.19, 11.26], [-9.07, 7.38, 12.1], [-5.14, 4.92, 12.1], [-11.83, 4.54, 12.94], [-3.91, 5.3, 12.94], [-5.11, 7.76, 13.58], [-7.56, 7.0, 13.58], [-7.87, 4.92, 14.42], [-6.34, 7.38, 14.42], [-9.6, 3.73, 15.26], [-6.14, 6.11, 15.26], [-3.4, 6.11, 15.9], [-9.27, 8.64, 15.9], [-5.14, 4.92, 16.74], [-9.07, 7.38, 16.74], [-4.83, 7.0, 17.58], [-7.84, 7.76, 17.58], [-6.64, 5.3, 18.22], [-9.1, 4.54, 18.22], [-6.34, 7.38, 19.06], [-7.87, 4.92, 19.06], [-8.07, 6.19, 19.89], [-7.69, 3.65, 19.91], [-7.33, 8.56, 20.51], [-5.37, 6.21, 20.53], [-9.06, 7.38, 21.35], [-5.16, 4.92, 21.34], [-11.82, 4.54, 22.17], [-3.9, 5.29, 22.12], [-5.08, 7.72, 22.94], [-7.59, 7.02, 22.86], [-7.89, 4.92, 23.63], [-6.37, 7.41, 23.73], [-9.64, 3.8, 24.5], [-6.25, 6.13, 24.59], [-9.09, 6.06, 6.56], [-1.17, 3.77, 6.55], [-10.61, 4.91, 7.58], [-1.2, 2.46, 7.34], [-10.35, 7.1, 8.23], [0.07, 2.74, 8.24], [-12.1, 5.27, 8.96], [1.83, 4.57, 8.97], [1.54, 2.46, 9.75], [-0.0, 0.0, 9.8], [-0.18, 1.27, 10.63], [-10.09, 8.56, 10.63], [0.52, 3.65, 11.26], [-10.79, 6.19, 11.26], [-1.2, 2.46, 12.1], [-10.61, 4.92, 12.1], [-0.89, 4.54, 12.94], [-9.38, 5.3, 12.94], [-10.58, 7.76, 13.58], [0.31, 2.08, 13.58], [0.0, 0.0, 14.42], [1.54, 2.46, 14.42], [1.34, 3.73, 15.26], [-11.61, 6.11, 15.26], [-8.87, 6.11, 15.9], [-1.4, 3.73, 15.9], [-10.61, 4.92, 16.74], [-1.2, 2.46, 16.74], [-10.3, 7.0, 17.58], [0.03, 2.84, 17.58], [-12.12, 5.3, 18.22], [1.85, 4.54, 18.22], [1.54, 2.46, 19.06], [0.0, 0.0, 19.06], [-0.2, 1.26, 19.92], [-10.08, 8.56, 19.89], [0.54, 3.63, 20.63], [-10.79, 6.19, 20.51], [-1.2, 2.44, 21.49], [-10.59, 4.92, 21.34], [-0.86, 4.51, 22.34], [-9.36, 5.29, 22.17], [-10.51, 7.73, 22.86], [0.35, 2.08, 23.08], [-13.22, 4.89, 23.68], [-11.65, 7.29, 23.81], [1.64, 3.62, 24.72], [-11.39, 5.97, 24.53], [-1.22, 1.14, 6.56], [-6.64, 3.77, 6.55], [0.33, 4.91, 7.58], [-3.6, 7.37, 7.34], [-2.48, 2.19, 8.23], [-5.4, 2.74, 8.24], [-1.16, 5.27, 8.96], [-3.65, 4.57, 8.97], [-3.94, 2.46, 9.75], [-2.4, 4.92, 9.8], [-2.58, 6.19, 10.63], [-2.22, 3.64, 10.63], [-4.95, 3.65, 11.26], [-2.92, 1.27, 11.26], [-6.67, 2.46, 12.1], [0.34, 4.92, 12.1], [-6.36, 4.54, 12.94], [1.56, 5.3, 12.94], [-2.71, 2.84, 13.58], [-5.16, 2.08, 13.58], [-2.4, 4.92, 14.42], [-3.94, 2.46, 14.42], [-4.13, 3.73, 15.26], [-0.67, 6.11, 15.26], [-1.0, 1.19, 15.9], [-6.87, 3.73, 15.9], [0.34, 4.92, 16.74], [-6.67, 2.46, 16.74], [-2.43, 2.08, 17.58], [-5.44, 2.84, 17.58], [-1.17, 5.3, 18.22], [-3.63, 4.54, 18.22], [-3.94, 2.46, 19.06], [-2.4, 4.92, 19.06], [-2.6, 6.2, 19.88], [-2.21, 3.66, 19.93], [-4.98, 3.66, 20.48], [-2.94, 1.27, 20.64], [-3.62, 7.37, 21.35], [0.35, 4.91, 21.47], [-6.37, 4.54, 22.21], [1.58, 5.3, 22.31], [-2.7, 2.76, 23.1], [-5.18, 2.08, 22.75], [-2.5, 4.94, 23.64], [-4.11, 2.59, 23.76], [-4.35, 3.95, 24.38], [-1.16, 6.35, 24.8], [-9.1, 9.17, 45.29], [-1.19, 0.81, 45.26], [-9.09, 9.19, 42.8], [-1.2, 0.81, 42.77], [0.75, 1.31, 40.52], [2.29, 3.77, 39.58], [-1.19, 0.82, 37.99], [-9.1, 9.18, 37.05], [2.29, 3.77, 34.82], [0.76, 1.31, 34.79], [2.29, 3.77, 32.36], [0.75, 1.31, 32.32], [-1.18, 0.8, 30.14], [-9.09, 9.14, 29.09], [0.68, 1.25, 27.54], [-10.31, 4.78, 26.52], [-3.55, 2.29, 45.29], [-5.91, 3.76, 45.26], [-3.54, 2.3, 42.8], [-5.92, 3.76, 42.77], [-3.97, 4.26, 40.52], [-2.43, 6.72, 39.58], [-5.91, 3.77, 37.99], [-3.55, 2.29, 37.05], [-2.43, 6.72, 34.82], [-3.97, 4.26, 34.79], [-2.43, 6.72, 32.36], [-3.97, 4.26, 32.32], [-5.95, 3.8, 30.1], [-3.56, 2.32, 29.31], [-3.89, 4.32, 27.6], [-1.63, 2.78, 27.0], [0.34, 3.27, 45.29], [-2.02, 4.74, 45.26], [0.36, 3.29, 42.8], [-2.02, 4.74, 42.77], [-0.07, 5.24, 40.52], [-1.61, 2.79, 39.58], [-2.02, 4.75, 37.99], [0.34, 3.28, 37.05], [-1.61, 2.79, 34.82], [-0.07, 5.24, 34.79], [-1.61, 2.79, 32.36], [-0.07, 5.25, 32.32], [-2.03, 4.76, 30.15], [0.34, 3.23, 29.3], [-0.07, 5.22, 27.73], [2.18, 3.74, 26.93], [-8.27, 5.24, 45.29], [-10.64, 6.71, 45.26], [-8.26, 5.25, 42.8], [-10.64, 6.71, 42.77], [-8.69, 7.21, 40.52], [-10.23, 4.76, 39.58], [-10.64, 6.72, 37.99], [-8.28, 5.24, 37.05], [-10.23, 4.76, 34.82], [-8.69, 7.21, 34.79], [-10.23, 4.75, 32.36], [-8.69, 7.21, 32.32], [-10.61, 6.68, 30.09], [-8.3, 5.24, 29.0], [-8.71, 7.19, 27.29], [-6.25, 5.74, 26.81], [-4.38, 6.22, 45.29], [-6.74, 7.69, 45.26], [-4.37, 6.24, 42.8], [-6.75, 7.69, 42.77], [-7.86, 3.28, 40.52], [-6.33, 5.74, 39.58], [-6.74, 7.7, 37.99], [-4.38, 6.23, 37.05], [-6.33, 5.74, 34.82], [-7.86, 3.28, 34.79], [-6.33, 5.74, 32.36], [-7.87, 3.28, 32.32], [-6.75, 7.71, 30.06], [-4.36, 6.29, 29.15], [-7.82, 3.32, 27.36], [-2.28, 6.73, 26.88]], "largest_force_eV_per_A": 0.046}, "run_times": ["structure search with the learned potential PET-MAD and D3 (224 atoms): 571 s on 16 vCPUs (AMD EPYC).", "r²SCAN+rVV10 potentials and edges of a bulk crystal in our DFT code (12 atoms): 5 s on 16 vCPUs (AMD EPYC).", "HSE06 band edges of a bulk crystal in our DFT code (12 atoms): 14 s on 16 vCPUs (AMD EPYC).", "r²SCAN+rVV10 relaxation of a slab in our DFT code, 6 runs (80 to 224 atoms): 110 to 2,541 s each on 16 vCPUs (AMD EPYC, Intel Xeon).", "r²SCAN+rVV10 single point of a slab in our DFT code, 3 runs (224 atoms): 205 to 340 s each on 60 vCPUs (Intel Xeon).", "r²SCAN+rVV10 single point of a slab in our DFT code, 2 runs (80 to 144 atoms): 85 to 149 s each on 16 vCPUs (Intel Xeon).", "r²SCAN+rVV10 relaxation of a slab in our DFT code (80 atoms): 661 s on 16 vCPUs (Intel Xeon).", "r²SCAN+rVV10 single point of a slab in our DFT code, 2 runs (80 atoms): 415 to 443 s each on 16 vCPUs (Intel Xeon)."]}